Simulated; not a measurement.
{"series": "Wet etching by F⁻, with 3 further water molecules: Ge–OH, with H or GeH₃ on the centre", "what_changes": "the number of GeH₃ groups on the centre", "about": "These values are gathered from the members' own records, and the series may have further members that aren't given here. A pair of members is compared in the methods that have both. The methods disagree on it if two put it in opposite orders, each by more than any stated margin, and it's otherwise too close to tell if one is within that margin. Signs are counted likewise. A percentage is null where the mean size is within the margin. Agreement between methods doesn't show that they're right.", "quantities": [{"quantity": "the free-energy barrier at 25 °C, in kJ/mol, as the largest rise from the separate reactants, their complex or an intermediate", "methods_and_checks": ["Each cluster is a free molecule, whose name gives the bond that breaks after a dash, or as atoms 1 and 2 of its SMILES, and one step's rate isn't a film's etch rate. The functionals' values are def2-TZVPD single points by PySCF 2.15.1, in SMD water unless another continuum is named, on B3LYP-D4's structures, which a learned potential proposed, and with B3LYP-D4's vibrations. Any CCSD(T) is Psi4 1.11's DLPNO, with MP2's correction to the basis limit and ωB97M-V's solvation. The separate reactants are the cluster alone, and the etchant with its waters, each at 1 mol/L but for water, which is pure. Every method's barrier is along the path whose top is the lowest found by ωB97M-V, though it may start from a minimum beside that path, and every method's highest free energy is on that same path, which needn't be the lowest by the other methods. These calculations missed their check against measurements. ωB97M-V's barriers are 13 kJ/mol (17%) off on average for molecules in water, and order 49 of 53 clearly different pairs rightly, but its differences are about as far off as the measured ones are large. Against films' etch rates it's 27 kJ/mol (30%) off for Si, Ge and their compounds, and 44 (54%) too low for metals' oxides. It orders only 24 of 35 clear pairs of films rightly, and wrongly makes nitride faster than silica in dilute HF, and Ge slower than Si in H₂O₂."], "members": [{"member": "GeH₃–OH", "note": "Associative. Its record lists a doubt.", "ωB97M-V": 86.2, "PBE0-D3(BJ)": 85.0, "r²SCAN-D4": 81.1, "LC-ωPBE-D3(BJ)": 91.7, "CCSD(T)": 90.2, "ωB97M-V in C-PCM": 95.1}, {"member": "GeH₂(GeH₃)–OH", "note": "Associative. Its record lists a doubt.", "ωB97M-V": 83.5, "PBE0-D3(BJ)": 82.8, "r²SCAN-D4": 78.5, "LC-ωPBE-D3(BJ)": 89.4, "ωB97M-V in C-PCM": 93.5}, {"member": "GeH(GeH₃)₂–OH", "note": "Associative.", "ωB97M-V": 85.5, "PBE0-D3(BJ)": 84.9, "r²SCAN-D4": 76.1, "LC-ωPBE-D3(BJ)": 90.4, "ωB97M-V in C-PCM": 80.7}, {"member": "Ge(GeH₃)₃–OH", "note": "Associative. Its record lists a doubt.", "ωB97M-V": 77.3, "PBE0-D3(BJ)": 80.2, "r²SCAN-D4": 73.0, "LC-ωPBE-D3(BJ)": 83.1, "ωB97M-V in C-PCM": 75.0}], "agreement": {"margin": 4.0, "all methods": {"on_each_member's_sign": {"agree": 4, "disagree": 0}, "on_each_pair's_order": {"agree": 1, "disagree": 0, "too_close_to_tell": 5}}, "PBE0-D3(BJ) against ωB97M-V": {"on_each_member's_sign": {"agree": 4, "disagree": 0}, "on_each_pair's_order": {"agree": 2, "disagree": 0, "too_close_to_tell": 4}, "mean_difference": 0.1, "mean_absolute_difference_as_percent_of_the_mean_size": 1.6, "mean_absolute_difference_in_changes_between_members_as_percent_of_their_mean_size": 43.2}, "r²SCAN-D4 against ωB97M-V": {"on_each_member's_sign": {"agree": 4, "disagree": 0}, "on_each_pair's_order": {"agree": 2, "disagree": 0, "too_close_to_tell": 4}, "mean_difference": -5.95, "mean_absolute_difference_as_percent_of_the_mean_size": 7.2, "mean_absolute_difference_in_changes_between_members_as_percent_of_their_mean_size": 53.7}, "LC-ωPBE-D3(BJ) against ωB97M-V": {"on_each_member's_sign": {"agree": 4, "disagree": 0}, "on_each_pair's_order": {"agree": 3, "disagree": 0, "too_close_to_tell": 3}, "mean_difference": 5.53, "mean_absolute_difference_as_percent_of_the_mean_size": 6.6, "mean_absolute_difference_in_changes_between_members_as_percent_of_their_mean_size": 11.5}, "ωB97M-V in C-PCM against ωB97M-V": {"on_each_member's_sign": {"agree": 4, "disagree": 0}, "on_each_pair's_order": {"agree": 3, "disagree": 0, "too_close_to_tell": 3}, "mean_difference": 2.95, "mean_absolute_difference_as_percent_of_the_mean_size": 7.8, "mean_absolute_difference_in_changes_between_members_as_percent_of_their_mean_size": 193.7}}}, {"quantity": "the path's highest free energy above the separate reactants at 25 °C, in kJ/mol", "methods_and_checks": ["Each cluster is a free molecule, whose name gives the bond that breaks after a dash, or as atoms 1 and 2 of its SMILES, and one step's rate isn't a film's etch rate. The functionals' values are def2-TZVPD single points by PySCF 2.15.1, in SMD water unless another continuum is named, on B3LYP-D4's structures, which a learned potential proposed, and with B3LYP-D4's vibrations. Any CCSD(T) is Psi4 1.11's DLPNO, with MP2's correction to the basis limit and ωB97M-V's solvation. The separate reactants are the cluster alone, and the etchant with its waters, each at 1 mol/L but for water, which is pure. Every method's barrier is along the path whose top is the lowest found by ωB97M-V, though it may start from a minimum beside that path, and every method's highest free energy is on that same path, which needn't be the lowest by the other methods. These calculations missed their check against measurements. ωB97M-V's barriers are 13 kJ/mol (17%) off on average for molecules in water, and order 49 of 53 clearly different pairs rightly, but its differences are about as far off as the measured ones are large. Against films' etch rates it's 27 kJ/mol (30%) off for Si, Ge and their compounds, and 44 (54%) too low for metals' oxides. It orders only 24 of 35 clear pairs of films rightly, and wrongly makes nitride faster than silica in dilute HF, and Ge slower than Si in H₂O₂."], "members": [{"member": "GeH₃–OH", "ωB97M-V": 86.2, "PBE0-D3(BJ)": 85.0, "r²SCAN-D4": 81.1, "LC-ωPBE-D3(BJ)": 91.7, "CCSD(T)": 90.2, "ωB97M-V in C-PCM": 95.1}, {"member": "GeH₂(GeH₃)–OH", "ωB97M-V": 83.5, "PBE0-D3(BJ)": 82.8, "r²SCAN-D4": 78.5, "LC-ωPBE-D3(BJ)": 89.4, "ωB97M-V in C-PCM": 93.5}, {"member": "GeH(GeH₃)₂–OH", "ωB97M-V": 85.5, "PBE0-D3(BJ)": 84.9, "r²SCAN-D4": 76.1, "LC-ωPBE-D3(BJ)": 90.4, "ωB97M-V in C-PCM": 80.7}, {"member": "Ge(GeH₃)₃–OH", "ωB97M-V": 77.3, "PBE0-D3(BJ)": 80.2, "r²SCAN-D4": 73.0, "LC-ωPBE-D3(BJ)": 83.1, "ωB97M-V in C-PCM": 75.0}], "agreement": {"margin": 4.0, "all methods": {"on_each_member's_sign": {"agree": 4, "disagree": 0}, "on_each_pair's_order": {"agree": 1, "disagree": 0, "too_close_to_tell": 5}}, "PBE0-D3(BJ) against ωB97M-V": {"on_each_member's_sign": {"agree": 4, "disagree": 0}, "on_each_pair's_order": {"agree": 2, "disagree": 0, "too_close_to_tell": 4}, "mean_difference": 0.1, "mean_absolute_difference_as_percent_of_the_mean_size": 1.6, "mean_absolute_difference_in_changes_between_members_as_percent_of_their_mean_size": 43.2}, "r²SCAN-D4 against ωB97M-V": {"on_each_member's_sign": {"agree": 4, "disagree": 0}, "on_each_pair's_order": {"agree": 2, "disagree": 0, "too_close_to_tell": 4}, "mean_difference": -5.95, "mean_absolute_difference_as_percent_of_the_mean_size": 7.2, "mean_absolute_difference_in_changes_between_members_as_percent_of_their_mean_size": 53.7}, "LC-ωPBE-D3(BJ) against ωB97M-V": {"on_each_member's_sign": {"agree": 4, "disagree": 0}, "on_each_pair's_order": {"agree": 3, "disagree": 0, "too_close_to_tell": 3}, "mean_difference": 5.53, "mean_absolute_difference_as_percent_of_the_mean_size": 6.6, "mean_absolute_difference_in_changes_between_members_as_percent_of_their_mean_size": 11.5}, "ωB97M-V in C-PCM against ωB97M-V": {"on_each_member's_sign": {"agree": 4, "disagree": 0}, "on_each_pair's_order": {"agree": 3, "disagree": 0, "too_close_to_tell": 3}, "mean_difference": 2.95, "mean_absolute_difference_as_percent_of_the_mean_size": 7.8, "mean_absolute_difference_in_changes_between_members_as_percent_of_their_mean_size": 193.7}}}]}